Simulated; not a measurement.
{"series": "W at the grain boundaries of Rh (fcc)", "what_changes": "the boundary", "about": "These values are gathered from the members' own records, and the series may have further members that aren't given here. A pair of members is compared in the methods that have both. The methods disagree on it if two put it in opposite orders, each by more than any stated margin, and it's otherwise too close to tell if one is within that margin. Signs are counted likewise. A percentage is null where the mean size is within the margin. Agreement between methods doesn't show that they're right.", "quantities": [{"quantity": "segregation energy, in eV: the guest's lowest form at the boundary less its lowest in the bulk, so negative where it's bound", "methods_and_checks": ["r²SCAN relaxations, from a learned potential's search, with the other methods as single points on those structures, scaled to their own lattices. They're at 0 K, with one guest in a small periodic cell. In our tests on 14 cases in metals, twice the area moved the lowest segregation energy by 0.04 eV on average (6% of the mean size, and at most 0.20 eV), and the change in the work of separation by 0.05 eV on average (5% of the mean size, and at most 0.39 eV). Harder searches on other potentials found a form over 0.05 eV lower, in the bulk or at the boundary, in none of 40 random cases, and on the faces in 1 of 40. This sort missed its lab check, of segregation energies in metals. Differences between guests' enthalpies in one metal were off by 0.43 eV, or 139% of their measured size. The median of three of our higher-energy boundaries stood for a polycrystal. Ours is the lowest site's energy at 0 K, while a measurement is made hot, and averages over many sites."], "members": [{"member": "Σ3 (111)[1-10] symmetric tilt boundary", "r²SCAN": -0.06, "PBEsol": -0.07, "RPBE": -0.05}, {"member": "Σ11 (113)[1-10] symmetric tilt boundary", "r²SCAN": -0.01, "PBEsol": -0.01, "RPBE": -0.01}, {"member": "Σ3 (112)[1-10] symmetric tilt boundary", "r²SCAN": -0.06, "PBEsol": -0.07, "RPBE": -0.06}, {"member": "Σ9 (221)[1-10] symmetric tilt boundary", "r²SCAN": -0.17, "PBEsol": -0.17, "RPBE": -0.15}, {"member": "Σ5 (001) twist boundary", "r²SCAN": -0.17, "PBEsol": -0.18, "RPBE": -0.16}, {"member": "Σ9 (114)[1-10] symmetric tilt boundary", "r²SCAN": -0.18, "PBEsol": -0.19, "RPBE": -0.14}, {"member": "Σ7 (321)[-111] symmetric tilt boundary", "r²SCAN": -0.01, "PBEsol": -0.01, "RPBE": -0.02}, {"member": "Σ5 (210)[001] symmetric tilt boundary", "r²SCAN": -0.07, "PBEsol": -0.08, "RPBE": -0.06}, {"member": "Σ5 (310)[001] symmetric tilt boundary", "r²SCAN": -0.23, "PBEsol": -0.22, "RPBE": -0.2}], "agreement": {"margin": 0.05, "all methods": {"on_each_member's_sign": {"agree": 6, "disagree": 0, "too_close_to_tell": 3}, "on_each_pair's_order": {"agree": 20, "disagree": 0, "too_close_to_tell": 16}}, "PBEsol against r²SCAN": {"on_each_member's_sign": {"agree": 7, "disagree": 0, "too_close_to_tell": 2}, "on_each_pair's_order": {"agree": 22, "disagree": 0, "too_close_to_tell": 14}, "mean_difference": -0.00444, "mean_absolute_difference_as_percent_of_the_mean_size": 6.2, "mean_absolute_difference_in_changes_between_members_as_percent_of_their_mean_size": 8.1}, "RPBE against r²SCAN": {"on_each_member's_sign": {"agree": 6, "disagree": 0, "too_close_to_tell": 3}, "on_each_pair's_order": {"agree": 20, "disagree": 0, "too_close_to_tell": 16}, "mean_difference": 0.0122, "mean_absolute_difference_as_percent_of_the_mean_size": 13.5, "mean_absolute_difference_in_changes_between_members_as_percent_of_their_mean_size": 19.2}}}, {"quantity": "change in the ideal work of separation, in eV for each guest, when the boundary is parted into two free faces, with the guest in its lowest form on or just under either face", "methods_and_checks": ["r²SCAN relaxations, from a learned potential's search, with the other methods as single points on those structures, scaled to their own lattices. They're at 0 K, with one guest in a small periodic cell. In our tests on 14 cases in metals, twice the area moved the lowest segregation energy by 0.04 eV on average (6% of the mean size, and at most 0.20 eV), and the change in the work of separation by 0.05 eV on average (5% of the mean size, and at most 0.39 eV). Harder searches on other potentials found a form over 0.05 eV lower, in the bulk or at the boundary, in none of 40 random cases, and on the faces in 1 of 40. This sort passed its lab check, of the sign of a guest's effect on cohesion in metals. Most of those measurements are loose, and the size of the change is unchecked."], "members": [{"member": "Σ3 (111)[1-10] symmetric tilt boundary", "note": "In r²SCAN, on the faces, the cell without the guest is magnetic, which may be an artefact.", "r²SCAN": -0.3, "PBEsol": -0.29, "RPBE": -0.29}, {"member": "Σ11 (113)[1-10] symmetric tilt boundary", "r²SCAN": -0.07, "PBEsol": -0.07, "RPBE": -0.08}, {"member": "Σ3 (112)[1-10] symmetric tilt boundary", "r²SCAN": -0.16, "PBEsol": -0.16, "RPBE": -0.16}, {"member": "Σ9 (221)[1-10] symmetric tilt boundary", "note": "In r²SCAN, on the faces, the cell without the guest is magnetic, which may be an artefact.", "r²SCAN": -0.2, "PBEsol": -0.22, "RPBE": -0.21}, {"member": "Σ5 (001) twist boundary", "r²SCAN": -0.24, "PBEsol": -0.21, "RPBE": -0.22}, {"member": "Σ9 (114)[1-10] symmetric tilt boundary", "note": "In r²SCAN, on the faces, the cell without the guest is magnetic, which may be an artefact. So its faces are metastable, and the value of a guest that disturbs them is unsure by up to about 0.5 eV.", "r²SCAN": -0.33, "PBEsol": -0.33, "RPBE": -0.34}, {"member": "Σ7 (321)[-111] symmetric tilt boundary", "note": "In r²SCAN, on the faces, the cell without the guest is magnetic, which may be an artefact.", "r²SCAN": -0.27, "PBEsol": -0.28, "RPBE": -0.26}, {"member": "Σ5 (210)[001] symmetric tilt boundary", "note": "In r²SCAN, on the faces, the cell without the guest is magnetic, which may be an artefact.", "r²SCAN": -0.21, "PBEsol": -0.19, "RPBE": -0.2}, {"member": "Σ5 (310)[001] symmetric tilt boundary", "r²SCAN": -0.14, "PBEsol": -0.14, "RPBE": -0.14}], "agreement": {"margin": 0.05, "all methods": {"on_each_member's_sign": {"agree": 9, "disagree": 0}, "on_each_pair's_order": {"agree": 23, "disagree": 0, "too_close_to_tell": 13}}, "PBEsol against r²SCAN": {"on_each_member's_sign": {"agree": 9, "disagree": 0}, "on_each_pair's_order": {"agree": 24, "disagree": 0, "too_close_to_tell": 12}, "mean_difference": 0.00333, "mean_absolute_difference_as_percent_of_the_mean_size": 4.7, "mean_absolute_difference_in_changes_between_members_as_percent_of_their_mean_size": 17.4}, "RPBE against r²SCAN": {"on_each_member's_sign": {"agree": 9, "disagree": 0}, "on_each_pair's_order": {"agree": 26, "disagree": 0, "too_close_to_tell": 10}, "mean_difference": 0.00222, "mean_absolute_difference_as_percent_of_the_mean_size": 4.2, "mean_absolute_difference_in_changes_between_members_as_percent_of_their_mean_size": 12.9}}}]}